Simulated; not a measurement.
{"series": "Local modes of C_Al–Ca_Al in α-Al₂O₃, by charge", "what_changes": "the charge", "about": "These values are gathered from the members' own records, and the series may have further members that aren't given here. A pair of members is compared in the methods that have both. The methods disagree on it if two put it in opposite orders, each by more than any stated margin, and it's otherwise too close to tell if one is within that margin. Signs are counted likewise. A percentage is null where the mean size is within the margin. Agreement between methods doesn't show that they're right.", "quantities": [{"quantity": "the harmonic wavenumber of the highest local vibrational mode of the defect's light atoms and their neighbours, in cm⁻¹", "methods_and_checks": ["Plane-wave PAW DFT in VASP, by finite displacements, in cells of 64 to 224 sites. Each method relaxes the defect itself, on one fixed lattice. A mode counts as local only outside the host's phonon bands, so a defect with none may still vibrate faster than one whose mode lies in a gap between them. Another method's value is for the mode that is highest in r²SCAN, though it may not be that method's own highest. It's r²SCAN's value times their ratio, which may be from a smaller cell or fewer k-points. A small v is a vacancy. For modes of heavier atoms, r²SCAN passed a check against 45 measured lines in semiconductors, with none in an oxide. It found no mode for one. Its harmonic values of the rest were 2.0% off on average and 9% at worst, and its changes between defects in one host were 8% off, with the right sign in 269 of the 270 that were over 3%. HSE06 was about 2% off, and PBEsol and RPBE 3 to 4% too low."], "members": [{"member": "-3", "note": "In r²SCAN it lies 22% above the host's phonon bands. The light atom with the largest share is C (55%), which is nearest to O at 1.41 Å and O at 1.48 Å.", "r²SCAN": 1070.0, "HSE06": 1108.0, "PBEsol": 1051.0, "RPBE": 1046.0}, {"member": "-2", "note": "In r²SCAN it lies 46% above the host's phonon bands. The light atom with the largest share is C (60%), which is nearest to O at 1.31 Å and O at 1.39 Å.", "r²SCAN": 1277.0, "HSE06": 1332.0, "PBEsol": 1255.0, "RPBE": 1253.0}, {"member": "0", "note": "In r²SCAN it lies 81% above the host's phonon bands. The light atom with the largest share is C (71%), which is nearest to O at 1.25 Å and O at 1.29 Å.", "r²SCAN": 1588.0, "HSE06": 1623.0, "PBEsol": 1569.0, "RPBE": 1562.0}], "agreement": {"margin": 10.0, "all methods": {"on_each_member's_sign": {"agree": 3, "disagree": 0}, "on_each_pair's_order": {"agree": 3, "disagree": 0}}, "HSE06 against r²SCAN": {"on_each_member's_sign": {"agree": 3, "disagree": 0}, "on_each_pair's_order": {"agree": 3, "disagree": 0}, "mean_difference": 42.7, "mean_absolute_difference_as_percent_of_the_mean_size": 3.3, "mean_absolute_difference_in_changes_between_members_as_percent_of_their_mean_size": 3.9}, "PBEsol against r²SCAN": {"on_each_member's_sign": {"agree": 3, "disagree": 0}, "on_each_pair's_order": {"agree": 3, "disagree": 0}, "mean_difference": -20.0, "mean_absolute_difference_as_percent_of_the_mean_size": 1.5, "mean_absolute_difference_in_changes_between_members_as_percent_of_their_mean_size": 0.6}, "RPBE against r²SCAN": {"on_each_member's_sign": {"agree": 3, "disagree": 0}, "on_each_pair's_order": {"agree": 3, "disagree": 0}, "mean_difference": -24.7, "mean_absolute_difference_as_percent_of_the_mean_size": 1.9, "mean_absolute_difference_in_changes_between_members_as_percent_of_their_mean_size": 0.4}}}]}